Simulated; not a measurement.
{"formula": "Ba2Pt8Ge", "space_group": "Amm2", "property": "orbital make-up of the electronic states", "method": {"name": "r²SCAN, with Löwdin's projections of the states", "program": "our DFT code", "known_error": "In our tests on 61 crystals, our DFT code and VASP agreed within 0.05 eV on a centre and 1 point on a share nine times in ten, but another choice of orbitals often changes a share by 10 to 60% of itself, and typically moves a centre by 0.1 eV, or by 0.3 for an early metal's d and 0.7 for a metal's p."}, "notes": ["Our DFT code projects the states on free atoms' orbitals, made orthogonal by Löwdin's method, and our own script averages over energy, so counts and shares are approximate.", "A shell's centre is the mean energy of the middle 80% of its filled states, over all its element's atoms, and its marks are the means around their 10% and 90% points. Its count includes its share of the bonds, so a formally empty shell has one too.", "Energies are from the Fermi level, and states are counted down to −12 eV, or −17 for Ba 5p, Ge 4s and Ge 4p. A shell may have gaps between its marks, so its centre is a mean and needn't be a level. Weight in a distant band can pull a mark far out, and the centre too.", "Densities of states are of both spins, and are converged to about 5%, except beside narrow peaks and in dips. Those at the Fermi level are averaged over about 0.1 eV, so beside a steep edge they take in its tail.", "The rest of the states lies in shells that aren't named, such as most elements' outer s, or in no orbital, as between the atoms. Most metals' empty p shells aren't projected on, so their neighbours' counts and shares take in part of that weight.", "The empty d shell of Ba is projected on for the shares, and not for the counts.", "The d shell of Ba is wide enough to take in part of the neighbours' states, so its weight at the Fermi level can be too high.", "These states are calculated without spin–orbit coupling, which would split Ba 5p and Pt 5d."], "values": {"filled_shells": {"Ba 5p": {"electrons_per_atom": 6.0, "centre_eV": -12.58, "lower_mark_eV": -12.8, "upper_mark_eV": -10.7}, "Pt 5d": {"electrons_per_atom": 9.1, "centre_eV": -2.86, "lower_mark_eV": -5.0, "upper_mark_eV": -0.9}, "Ge 4s": {"electrons_per_atom": 1.5, "centre_eV": -9.29, "lower_mark_eV": -10.9, "upper_mark_eV": -3.6}, "Ge 4p": {"electrons_per_atom": 2.9, "centre_eV": -3.91, "lower_mark_eV": -6.8, "upper_mark_eV": -0.9}}, "states_at_the_fermi_level_per_eV_per_atom": 0.45, "mean_states_per_eV_per_atom_in_ranges_from_the_fermi_level": {"−1.5 to 0 eV": 1.07, "−0.3 to 0 eV": 0.61, "0 to 0.3 eV": 0.37, "0 to 1.5 eV": 0.35}, "shares_at_the_fermi_level_percent": {"Pt 5d": 76, "Ba 5d": 5, "Ge 4p": 5, "Ge 4s": 1, "the rest": 14}, "states_at_the_fermi_level_per_eV_per_atom_of_its_element": {"Ba 5d": 0.12, "Pt 5d": 0.47, "Ge 4s": 0.032, "Ge 4p": 0.23}}, "structure": {"cell": {"a": 4.236, "b": 18.328, "c": 5.621}, "sites": [["Ba", "4d", 0, 0.1219, 0], ["Pt", "2a", 0, 0, 0.4955], ["Pt", "2b", 0.5, 0, 0.1563], ["Pt", "4d", 0, 0.2014, 0.4984], ["Pt", "4e", 0.5, 0.1128, 0.497], ["Pt", "4e", 0.5, 0.2495, 0.7473], ["Ge", "2b", 0.5, 0, 0.729]], "relaxed_in": "r²SCAN", "starting_structure": "a guess, made by putting other elements into another crystal's structure, and relaxing or resizing it with learned potentials"}, "ground_state": {"method": "r²SCAN", "program": "our DFT code", "energy_above_hull_meV_per_atom": 0, "magnetic_order": "none"}, "notes_on_the_results": {"notes": ["Within 1.5 eV of the Fermi level the density of states, per eV and atom and averaged over about 0.1 eV, is highest (1.74) at the lower end of that range. Within 1.5 eV of the Fermi level it is lowest (0.29) at +1.00 eV."]}, "run_times": {"this_property": ["Our DFT code, r²SCAN single point with density of states, 2 runs (11 atoms, 441 k-points, 2,304-point k-mesh for the density of states): 1.7 to 1.8 min each on 16 vCPUs (AMD EPYC).", "Of these, the runs added for the analysis of the shells (methods run: r²SCAN) used 29 vCPU-minutes.", "Of these, the runs added for the analysis of the Fermi level (methods run: r²SCAN) used 27 vCPU-minutes.", "A calculation may also rest on runs that weren't added for it."]}}